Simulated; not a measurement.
{"formula": "Fr2KYI6", "space_group": "Fm-3m", "property": "orbital make-up of the electronic states", "method": {"name": "r²SCAN+rVV10, with Löwdin's projections of the states", "program": "our DFT code", "known_error": "In our tests on 61 crystals, our DFT code and VASP agreed within 0.05 eV on a centre and 1 point on a share nine times in ten, but another choice of orbitals often changes a share by 10 to 60% of itself, and typically moves a centre by 0.1 eV, or by 0.3 for an early metal's d and 0.7 for a metal's p."}, "notes": ["Our DFT code projects the states on free atoms' orbitals, made orthogonal by Löwdin's method, and our own script averages over energy, so counts and shares are approximate.", "A shell's centre is the mean energy of the middle 80% of its filled states, over all its element's atoms, and its marks are the means around their 10% and 90% points. Its count includes its share of the bonds, so a formally empty shell has one too.", "Energies are from the valence-band top, and states are counted down to −17 eV. A shell may have gaps between its marks, so its centre is a mean and needn't be a level. Weight in a distant band can pull a mark far out, and the centre too.", "The shares of the highest filled and the lowest empty state are means over any states that are degenerate with them. Those within 0.3 eV can differ, since a flatter band nearby can outweigh that state.", "The rest of the states lies in shells that aren't named, such as most elements' outer s, or in no orbital, as between the atoms. Most metals' empty p shells aren't projected on, so their neighbours' counts and shares take in part of that weight.", "The d shell of Y is wide enough to take in part of the neighbours' states, so its weight in the filled states can be too high.", "These states are calculated without spin–orbit coupling, which would split I 5p.", "The remaining notes are on the crystal's structure and ground state.", "Nearly all the compounds of Fr from which the hull is built are copies of like elements' compounds, so a missing competing phase is likelier than usual.", "The gap of a halide in r²SCAN+rVV10 is typically 25 to 35% too narrow, by our tests.", "With spin–orbit coupling a gap in r²SCAN+rVV10 is usually too narrow, so it needn't be nearer the real one than the gap without."], "values": {"filled_shells": {"K 3p": {"electrons_per_atom": 6.0, "centre_eV": -12.6, "lower_mark_eV": -12.6, "upper_mark_eV": -12.1}, "Y 4d": {"electrons_per_atom": 1.8, "centre_eV": null, "lower_mark_eV": null, "upper_mark_eV": -1.3}, "I 5p": {"electrons_per_atom": 5.5, "centre_eV": -1.06, "lower_mark_eV": -2.0, "upper_mark_eV": -0.3}}, "shares_within_0.3_eV_of_the_valence_band_top_percent": {"I 5p": 99, "the rest": 1}, "shares_within_0.3_eV_of_the_conduction_band_bottom_percent": {"Y 4d": 79, "I 5p": 9, "the rest": 12}, "shares_of_the_highest_filled_state_percent": {"I 5p": 100}, "shares_of_the_lowest_empty_state_percent": {"Y 4d": 76, "I 5p": 9, "the rest": 15}}, "structure": {"cell": {"a": 12.526}, "sites": [["Fr", "8c", 0.25, 0.25, 0.25], ["K", "4a", 0, 0, 0], ["Y", "4b", 0.5, 0.5, 0.5], ["I", "24e", 0.261, 0, 0]], "relaxed_in": "r²SCAN+rVV10", "starting_structure": "a guess, made by putting other elements into another crystal's structure, with its cell estimated from like compounds, by learned potentials and a fit to DFT's volumes"}, "ground_state": {"method": "r²SCAN+rVV10", "program": "our DFT code", "energy_above_hull_meV_per_atom": 31, "magnetic_order": "none"}, "notes_on_the_results": {"notes": ["Part of Y 4d lies far down, among the s bands, which pull its lower mark down to −10.0 eV, and can pull its centre too, which comes out at −2.31 eV, so neither is given as a value.", "The highest energy at which K 3p holds most of the states is −12.58 eV, and the next band begins 1.00 eV above that."]}, "run_times": {"this_property": ["Our DFT code, r²SCAN+rVV10 single point with density of states (10 atoms, 4×4×4 k-mesh, 8×8×8 k-mesh for the density of states): 27 s on 16 vCPUs (Intel Xeon)."]}}